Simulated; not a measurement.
{"material": "amorphous Si₅₅Al₂₉Y₁₆ oxide", "family": "silicate, aluminate and oxynitride glasses", "design": {"Al": 29, "Mg": 0, "Sr": 0, "La": 0, "Y": 16, "Sc": 0, "Ta": 0, "Ti": 0, "nitrogen": 0}, "nominal_atomic_percent": {"Si": 19.82, "Al": 10.45, "Y": 5.77, "O": 63.96}, "method": "One small cell of this glass, which a learned potential quenched from the melt. r²SCAN in the DFT code relaxed the atoms without spin, in a cell whose volume the potential had set, and HSE06 was run on the result. A gap lies between a cell's highest filled and lowest empty levels at Γ, so tail and defect states count. The formation energy is from the elements' crystals and O₂ and N₂ molecules, with no correction. The quench is many orders of magnitude faster than any real melt's, and the glass has no hydrogen or pores, so a deposited film may be denser or lighter. This composition may crystallise or unmix when it is really melted.", "check_against_measurements": "None of these values has been checked against measurements.", "atoms_in_the_cell": {"Al": 9, "O": 53, "Si": 16, "Y": 5}, "shows_crystalline_order": false, "formation_energy_ev_per_atom": -3.099, "r2scan_gap_ev": 4.791, "hse06_gap_ev": 5.907, "relaxation": {"converged": true, "steps": 7, "energy_change_ev": -0.116, "largest_force_left_ev_per_angstrom": 0.024}, "structure_from_the_learned_potential": {"cubic_cell_side_angstrom": 10.481, "positions_angstrom": {"Al": [[0.738, 9.352, 2.424], [2.206, 1.533, 1.722], [0.325, 9.834, 8.497], [0.86, 7.231, 7.842], [6.5, 6.992, 6.421], [3.265, 4.556, 0.463], [5.082, 2.813, 2.303], [3.918, 10.104, 2.413], [6.4, 7.915, 1.977]], "O": [[9.38, 5.495, 1.539], [6.966, 8.215, 0.255], [4.155, 5.834, 4.547], [5.503, 4.045, 7.582], [9.504, 3.625, 3.413], [0.775, 3.142, 5.42], [7.925, 7.935, 2.816], [1.929, 5.67, 0.414], [6.903, 2.371, 6.284], [0.715, 7.712, 1.697], [6.585, 0.317, 10.191], [5.769, 2.772, 3.867], [5.041, 6.468, 7.331], [4.105, 9.282, 3.901], [3.989, 1.408, 2.127], [8.205, 4.373, 7.432], [10.286, 5.831, 7.712], [4.654, 1.749, 9.282], [9.046, 8.442, 5.244], [0.005, 3.568, 9.609], [7.186, 2.656, 9.028], [2.125, 9.973, 8.906], [3.715, 9.686, 6.424], [9.697, 6.34, 3.985], [4.265, 5.006, 9.611], [5.598, 6.469, 2.307], [0.019, 8.161, 9.063], [2.856, 8.142, 0.284], [2.604, 7.517, 8.221], [9.639, 0.272, 9.36], [7.281, 6.421, 4.973], [5.891, 0.387, 5.027], [4.122, 4.387, 2.086], [2.892, 5.041, 7.28], [8.78, 1.81, 0.912], [0.836, 1.306, 0.41], [9.85, 9.829, 1.38], [0.161, 9.938, 6.776], [0.683, 9.391, 4.126], [3.042, 6.82, 2.487], [5.677, 8.338, 5.722], [2.449, 2.971, 0.453], [6.133, 2.777, 0.873], [7.817, 7.055, 7.54], [1.114, 4.712, 3.186], [1.79, 2.222, 8.429], [8.493, 5.776, 9.673], [4.666, 9.135, 9.307], [5.249, 9.327, 1.495], [2.22, 10.195, 1.947], [1.266, 2.04, 3.048], [1.061, 7.652, 6.117], [4.233, 2.106, 6.011]], "Si": [[4.278, 5.856, 2.968], [4.365, 5.122, 8.007], [0.61, 3.236, 3.845], [9.739, 0.663, 0.426], [4.882, 9.646, 5.276], [6.068, 1.862, 9.994], [8.658, 5.822, 8.082], [0.109, 8.906, 5.531], [10.013, 5.149, 2.971], [6.937, 3.354, 7.539], [1.215, 2.572, 9.895], [3.062, 8.674, 9.274], [8.413, 7.297, 4.266], [5.643, 2.005, 5.265], [2.107, 7.038, 1.21], [5.861, 9.388, 10.407]], "Y": [[8.544, 3.81, 0.322], [9.237, 7.537, 0.445], [3.386, 7.237, 5.974], [0.978, 3.963, 7.287], [3.486, 1.011, 7.678]]}}, "structure_relaxed_by_dft": {"cubic_cell_side_angstrom": 10.481, "positions_angstrom": {"Al": [[0.738, 9.345, 2.433], [2.201, 1.521, 1.698], [0.311, 9.829, 8.497], [0.883, 7.22, 7.847], [6.503, 6.994, 6.403], [3.27, 4.559, 0.444], [5.079, 2.82, 2.307], [3.906, 10.113, 2.458], [6.409, 7.919, 2.007]], "O": [[9.386, 5.51, 1.552], [6.96, 8.23, 0.281], [4.148, 5.818, 4.548], [5.526, 4.08, 7.569], [9.503, 3.624, 3.385], [0.759, 3.095, 5.397], [7.955, 7.921, 2.813], [1.918, 5.655, 0.428], [6.93, 2.383, 6.273], [0.71, 7.688, 1.722], [6.543, 0.326, 10.225], [5.802, 2.801, 3.85], [5.019, 6.489, 7.313], [4.072, 9.296, 3.949], [3.982, 1.413, 2.139], [8.23, 4.357, 7.462], [10.297, 5.824, 7.709], [4.639, 1.755, 9.231], [9.046, 8.434, 5.259], [10.464, 3.58, 9.675], [7.172, 2.647, 9.028], [2.116, 9.975, 8.908], [3.773, 9.714, 6.456], [9.715, 6.337, 4.005], [4.257, 5.024, 9.596], [5.622, 6.461, 2.33], [0.023, 8.148, 9.065], [2.816, 8.132, 0.276], [2.616, 7.526, 8.216], [9.613, 0.255, 9.358], [7.288, 6.409, 4.965], [5.912, 0.404, 4.979], [4.114, 4.396, 2.077], [2.888, 5.01, 7.279], [8.809, 1.808, 0.934], [0.846, 1.289, 0.39], [9.866, 9.82, 1.371], [0.181, 9.935, 6.773], [0.711, 9.375, 4.136], [3.068, 6.84, 2.475], [5.678, 8.325, 5.67], [2.456, 2.974, 0.431], [6.094, 2.782, 0.85], [7.809, 7.025, 7.543], [1.115, 4.706, 3.203], [1.731, 2.257, 8.416], [8.524, 5.787, 9.69], [4.654, 9.125, 9.343], [5.229, 9.311, 1.535], [2.222, 10.183, 1.944], [1.244, 2.026, 3.012], [1.068, 7.634, 6.116], [4.268, 2.12, 5.992]], "Si": [[4.279, 5.86, 2.976], [4.367, 5.134, 7.991], [0.597, 3.219, 3.82], [9.737, 0.652, 0.424], [4.907, 9.673, 5.291], [6.032, 1.871, 9.969], [8.671, 5.813, 8.088], [0.112, 8.893, 5.537], [10.022, 5.148, 2.988], [6.946, 3.357, 7.54], [1.198, 2.582, 9.904], [3.05, 8.681, 9.277], [8.426, 7.285, 4.278], [5.682, 2.016, 5.249], [2.101, 7.025, 1.212], [5.836, 9.389, 10.443]], "Y": [[8.536, 3.812, 0.353], [9.238, 7.524, 0.469], [3.404, 7.285, 5.939], [0.96, 3.958, 7.236], [3.435, 1.061, 7.617]]}}, "run_times": ["a learned potential's quench at 7 K/ps in LAMMPS, 4 melts to a run, 4 runs (397 to 402 atoms): 3,700 to 3,757 s each on 4 vCPUs (AMD EPYC).", "a learned potential's quench of 6 small cells in LAMMPS (78 atoms): 205 s on 4 vCPUs (AMD EPYC).", "r²SCAN relaxation, 6 runs (78 to 83 atoms): 30 to 80 s each on 16 vCPUs (Intel Xeon).", "r²SCAN single point, 6 runs (78 to 83 atoms): 10 to 13 s each on 16 vCPUs (Intel Xeon).", "HSE06 single point, 6 runs (78 to 83 atoms): 24 to 31 s each on 16 vCPUs (Intel Xeon)."]}